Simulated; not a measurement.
{"series": "Pairs of Be on a site of C with a defect on a site of C in diamond, at the charge +1", "what_changes": "the partner", "about": "These values are gathered from the members' own records, and the series may have further members that aren't given here. A pair of members is compared in the methods that have both. The methods disagree on it if two put it in opposite orders, each by more than any stated margin, and it's otherwise too close to tell if one is within that margin. Signs are counted likewise. A percentage is null where the mean size is within the margin. Agreement between methods doesn't show that they're right.", "quantities": [{"quantity": "the relaxation volume with the Fermi level tied to the conduction band's edge, in Å³", "methods_and_checks": ["Plane-wave PAW DFT, from supercells' stresses, with each method on its own lattice. Against measurements, and as a share of their mean size, HSE06 missed the volumes of 12 dopants in Si, Ge, GaAs and diamond by 20% on average, the pressure shifts of 16 levels in Si, Ge, GaAs and InP by 19%, and the traceless dipoles of 6 defects in Si and diamond by 26%, with every clear sign right. Most of those levels' shifts are largely the band's own. No other host was checked, and so no oxide or nitride."], "members": [{"member": "Al on a site of C", "HSE06": 10.1, "DD-r²SCAN": 10.2, "r²SCAN": 10.3}, {"member": "As on a site of C", "HSE06": 11.6, "DD-r²SCAN": 11.7, "r²SCAN": 12.1}, {"member": "N on a site of C", "HSE06": 4.4, "DD-r²SCAN": 4.4, "r²SCAN": 4.4}, {"member": "Sn on a site of C", "HSE06": 16.1, "DD-r²SCAN": 16.3, "r²SCAN": 16.6}], "agreement": {"margin": 0.7, "all methods": {"on_each_member's_sign": {"agree": 4, "disagree": 0}, "on_each_pair's_order": {"agree": 6, "disagree": 0}}, "DD-r²SCAN against HSE06": {"on_each_member's_sign": {"agree": 4, "disagree": 0}, "on_each_pair's_order": {"agree": 6, "disagree": 0}, "mean_difference": 0.1, "mean_absolute_difference_as_percent_of_the_mean_size": 0.9, "mean_absolute_difference_in_changes_between_members_as_percent_of_their_mean_size": 1.6}, "r²SCAN against HSE06": {"on_each_member's_sign": {"agree": 4, "disagree": 0}, "on_each_pair's_order": {"agree": 6, "disagree": 0}, "mean_difference": 0.3, "mean_absolute_difference_as_percent_of_the_mean_size": 2.8, "mean_absolute_difference_in_changes_between_members_as_percent_of_their_mean_size": 4.9}}}]}